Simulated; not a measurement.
{"formula": "NbNiPt2", "space_group": "Pmmn", "property": "orbital make-up of the electronic states", "method": {"name": "r²SCAN, with Löwdin's projections of the states", "program": "our DFT code", "known_error": "In our tests on 61 crystals, our DFT code and VASP agreed within 0.05 eV on a centre and 1 point on a share nine times in ten, but another choice of orbitals often changes a share by 10 to 60% of itself, and typically moves a centre by 0.1 eV, or by 0.3 for an early metal's d and 0.7 for a metal's p."}, "notes": ["Our DFT code projects the states on free atoms' orbitals, made orthogonal by Löwdin's method, and our own script averages over energy, so counts and shares are approximate.", "A shell's centre is the mean energy of the middle 80% of its filled states, over all its element's atoms, and its marks are the means around their 10% and 90% points. Its count includes its share of the bonds, so a formally empty shell has one too.", "Energies are from the Fermi level, and states are counted down to −12 eV, or −17 for Nb 4d. A shell may have gaps between its marks, so its centre is a mean and needn't be a level. Weight in a distant band can pull a mark far out, and the centre too.", "Densities of states are of both spins, and are converged to about 5%, except beside narrow peaks and in dips. Those at the Fermi level are averaged over about 0.1 eV, so beside a steep edge they take in its tail.", "The rest of the states lies in shells that aren't named, such as most elements' outer s, or in no orbital, as between the atoms. Most metals' empty p shells aren't projected on, so their neighbours' counts and shares take in part of that weight.", "These states are calculated without spin–orbit coupling, which would split Pt 5d."], "values": {"filled_shells": {"Nb 4d": {"electrons_per_atom": 4.2, "centre_eV": -3.43, "lower_mark_eV": -6.3, "upper_mark_eV": -0.9}, "Ni 3d": {"electrons_per_atom": 8.9, "centre_eV": -1.66, "lower_mark_eV": -3.7, "upper_mark_eV": -0.6}, "Pt 5d": {"electrons_per_atom": 8.9, "centre_eV": -4.13, "lower_mark_eV": -6.1, "upper_mark_eV": -1.6}}, "states_at_the_fermi_level_per_eV_per_atom": 0.48, "mean_states_per_eV_per_atom_in_ranges_from_the_fermi_level": {"−1.5 to 0 eV": 1.17, "−0.3 to 0 eV": 0.64, "0 to 0.3 eV": 0.43, "0 to 1.5 eV": 0.54}, "shares_at_the_fermi_level_percent": {"Ni 3d": 34, "Nb 4d": 26, "Pt 5d": 22, "the rest": 17}, "states_at_the_fermi_level_per_eV_per_atom_of_its_element": {"Nb 4d": 0.51, "Ni 3d": 0.67, "Pt 5d": 0.22}}, "structure": {"origin_choice": 2, "cell": {"a": 4.441, "b": 5.436, "c": 4.812}, "sites": [["Nb", "2a", 0.25, 0.25, 0.1521], ["Ni", "2b", 0.25, 0.75, 0.1682], ["Pt", "4e", 0.25, 0.4989, 0.6743]], "relaxed_in": "r²SCAN", "starting_structure": "a guess, made by putting other elements into another crystal's structure, and relaxing or resizing it with learned potentials"}, "ground_state": {"method": "r²SCAN", "program": "our DFT code", "energy_above_hull_meV_per_atom": 0, "magnetic_order": "none"}, "notes_on_the_results": {"notes": ["Within 1.5 eV of the Fermi level the density of states, per eV and atom and averaged over about 0.1 eV, is highest (2.01) at −1.35 eV. Within 1.5 eV of the Fermi level it is lowest (0.42) at +0.15 eV."]}, "run_times": {"this_property": ["Our DFT code, r²SCAN single point with density of states (8 atoms, 448 k-points, 2,520-point k-mesh for the density of states): 25 s on 16 vCPUs (AMD EPYC)."]}}